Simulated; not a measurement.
{"property": "binding of a point defect to a dislocation", "host": "Pt", "host_structure": "fcc", "dislocation": "1/2⟨110⟩ edge dislocation", "burgers_vector": "1/2⟨110⟩, 2.77 Å long", "line": "⟨112⟩", "glide_plane": "{111}", "defect": "Nb in place of Pt", "series": ["Substitutes for Pt, and its vacancy, at the 1/2⟨110⟩ edge dislocation in Pt, by defect", "Nb in place of Pt at the dislocations of Pt, by dislocation", "Substitutional Nb at the 1/2⟨110⟩ edge dislocation in fcc elements, by host"], "definition": "The defect's energy in the perfect crystal less that at its best place found at the core, each over the same cell without it, so that a positive value means attraction. The defect is defined by the atoms added and removed, and may take any shape.", "cell": "A periodic cell of 744 atoms, 9.6 Å long along the line, has two straight dislocations of opposite sign. Each lies 25 Å from the nearest other, and the cell was strained to cancel its mean normal stresses across the line, which leaves shear stresses of up to 0.5 GPa. Like dislocations repeat every 43 Å on a glide plane, which makes a split or spread core narrower than a lone one. One dislocation takes the defect.", "method": "Plane-wave PAW DFT in our DFT code, at 0 K, with no vibrations or spin–orbit coupling. Every run has a cutoff of 330 eV (the middle of its fade, and below the program's default for many elements), with our DFT code's larger frozen core for Pt, and Gaussian smearing of 0.25 eV. PBEsol relaxed the structures, at its own lattice. The values in r²SCAN and RPBE are single points on those, scaled to each one's own volume. Each supercell's energy follows our DFT code's search for lower electronic states, magnetic ones included. The reference is a perfect supercell of 288 atoms with the same length along the line. Forces are under 0.02 eV/Å, with the atoms over 11 Å across the line from the defect held, on a 1×1×2 k-mesh that is shifted by a quarter step. Half-shifted meshes of 2×2×7 and 3×3×7 in the two cells, run from the same moments with no new search, change PBEsol's binding by +0.00 eV, which is added to each method's value. They also decide between places within 0.08 eV.", "search": "At the core the learned potential PET-MAD made 47 relaxations, from unlike sites and from random leaps. DFT relaxed 6 structures: the lowest of those and some sites picked for their strain or bonding. The perfect crystal was searched likewise, with 1 in DFT.", "known_errors": "This kind of calculation narrowly missed its check against measurements. r²SCAN gave 9 of 13 bindings within a factor of 1.5 (median error 18%), while H in Al, N in Fe, O in Ta and Ag in Al were 36 to 70% too weak. Differences between like cases had 13 of 16 signs right, but a median error of 53%, where 50% was allowed. That covers only the hosts Al, Fe, Ni, Cu, Ag, Ta and W. In a test with embedded-atom potentials, this cell bound a vacancy 16% more strongly in Al and 26% more strongly in Cu than a cell over twice as wide. In 5 DFT repeats, a line at least half as long again changed the binding by 0.015 eV (3%) on average. In 11 random cases, a search twice as wide and from another seed changed none by over 0.03 eV (3%). On nine bindings in Al, Cu, Mo and W, eight of them in smaller cells, r²SCAN in VASP differed by 0.012 eV (2%) on average, and by at most 0.035 eV (9%). On 27 in Al, Nb and Ta it differed by 0.029 eV (4%) on average, and most for Fe, whose moments differed too: by 0.12 eV (14%) in Ta, and by 0.23 eV in Nb, where our DFT code found no binding. In 58 tests of r²SCAN, PBEsol and RPBE on small cells, these settings gave forces within 0.5% of those at 600 eV with the default cores.", "binding_energy_eV": {"PBEsol": 0.08, "r²SCAN": 0.07, "RPBE": 0.06}, "agreement": "All find attraction. They span 0.02 eV, or 29% of their mean size.", "by_place": {"about": "PBEsol's binding at each unlike place that it relaxed, on the relaxations' mesh, plus the finer meshes' change of the best place's binding. So the other rows can be 0.1 eV off.", "columns": ["x from the core's middle (Å)", "y", "the clean site's volume (% over the crystal's)", "nearest atoms", "binding (eV)"], "rows": [[1.0, 3.4, 4.4, "12 Pt at 2.69–2.96 Å", 0.08], [-0.5, 1.3, 8.3, "12 Pt at 2.65–2.98 Å", 0.05], [-0.5, 5.6, 3.2, "12 Pt at 2.71–2.87 Å", 0.04], [7.8, -12.2, -0.1, "12 Pt at 2.73–2.76 Å", -0.03, "between the dislocations"], [-3.1, -0.9, -1.6, "11 Pt at 2.61–2.81 Å", -0.48], [3.5, -1.0, -1.5, "11 Pt at 2.61–2.78 Å", -0.5]]}, "structures_in_PBEsol": {"about": "Of the main states. Atoms are given in Å from the guest, with z along the line, and at the core y normal to {111}. The crystal's nearest neighbours are 2.77 Å apart. A Löwdin charge depends on its basis, and suits only a comparison of the two places.", "clean_core": {"atoms_unlike_the_crystal's_by_common_neighbour_analysis_in_4.80_ang_of_line": {"hcp": 6, "other": 8}}, "at_the_core": {"ang_from_the_core's_middle": 3.5, "side": "away from the extra half-plane (stretched)", "clean_site's_Voronoi_volume_percent_over_the_crystal's": 4.4, "nearest_atoms": "12 Pt at 2.69–2.96 Å", "ang_off_its_site": 0.08, "host_atoms_that_moved_over_0.3_bonds": 0, "Lowdin_charge_e": 0.27, "moment_added_to_the_cell_muB": 0.0, "atoms": ["Nb 0.00 0.00 0.00", "Pt -1.57 -2.08 -0.63", "Pt 1.60 -2.07 -0.72", "Pt 0.00 -2.07 1.76", "Pt 1.38 2.28 0.72", "Pt -1.44 2.24 0.74", "Pt -0.03 2.23 -1.65", "Pt -1.49 0.05 -2.35", "Pt 1.46 0.10 2.38", "Pt 1.47 0.09 -2.37", "Pt -1.47 0.08 2.41", "Pt 2.90 0.16 -0.02", "Pt -2.95 0.11 0.02", "Pt 0.03 -2.09 -3.06", "Pt -0.03 2.27 3.17", "Pt 3.13 -2.02 1.62", "Pt 2.88 2.34 -1.70", "Pt -2.95 2.28 -1.68", "Pt -3.10 -2.05 1.74"]}, "in_the_perfect_crystal": {"nearest_atoms": "12 Pt at 2.74 Å", "ang_off_its_site": 0.0, "host_atoms_that_moved_over_0.3_bonds": 0, "Lowdin_charge_e": 0.21, "moment_added_to_the_cell_muB": 0.0, "atoms": ["Nb 0.00 0.00 0.00", "Pt 0.00 -2.24 1.58", "Pt 0.00 2.24 -1.58", "Pt 2.74 0.00 0.00", "Pt 1.37 -2.24 -0.79", "Pt -2.74 0.00 0.00", "Pt -1.37 2.24 0.79", "Pt 1.37 0.00 -2.38", "Pt -1.37 -2.24 -0.79", "Pt 1.37 2.24 0.79", "Pt -1.37 0.00 2.38", "Pt -1.37 0.00 -2.38", "Pt 1.37 0.00 2.38", "Pt 2.78 2.27 -1.60", "Pt -2.78 -2.27 1.60", "Pt 2.78 -2.27 1.60", "Pt -2.78 2.27 -1.60", "Pt 0.00 -2.27 -3.22", "Pt 0.00 2.27 3.22"]}}, "run_times": ["PBEsol relaxation of the host alone in the dipole's cell, with a search for lower electronic states, in our DFT code (744 atoms): 290 s on one H100.", "a search of a defect's sites and shapes, with the learned potential PET-MAD, 2 runs (288 to 744 atoms): 179 to 248 s each on 16 vCPUs (AMD EPYC).", "PBEsol relaxation of the defect in the dipole's cell, with a search for lower electronic states, in our DFT code, 6 runs (744 atoms): 232 to 246 s each on one H100.", "PBEsol single point of the host alone in the dipole's cell, on a finer mesh, in our DFT code (744 atoms): 273 s on one H100.", "PBEsol single point of the defect in the dipole's cell, on a finer mesh, in our DFT code, 3 runs (744 atoms): 158 to 267 s each on one H100.", "r²SCAN single point of the defect in the dipole's cell, with a search for lower electronic states, in our DFT code (744 atoms): 403 s on one H100.", "r²SCAN single point of the host alone in the dipole's cell, with a search for lower electronic states, in our DFT code (744 atoms): 395 s on one H100.", "RPBE single point of the defect in the dipole's cell, with a search for lower electronic states, in our DFT code (744 atoms): 220 s on one H100.", "RPBE single point of the host alone in the dipole's cell, with a search for lower electronic states, in our DFT code (744 atoms): 213 s on one H100.", "PBEsol relaxation of the host alone in the perfect supercell, with a search for lower electronic states, in our DFT code (288 atoms): 32 s on one H100.", "PBEsol relaxation of the defect in the perfect supercell, with a search for lower electronic states, in our DFT code (288 atoms): 36 s on one H100.", "PBEsol single point of the host alone in the perfect supercell, on a finer mesh, in our DFT code (288 atoms): 36 s on one H100.", "PBEsol single point of the defect in the perfect supercell, on a finer mesh, in our DFT code (288 atoms): 31 s on one H100.", "r²SCAN single point of the defect in the perfect supercell, with a search for lower electronic states, in our DFT code (288 atoms): 54 s on one H100.", "r²SCAN single point of the host alone in the perfect supercell, with a search for lower electronic states, in our DFT code (288 atoms): 52 s on one H100.", "RPBE single point of the defect in the perfect supercell, with a search for lower electronic states, in our DFT code (288 atoms): 30 s on one H100.", "RPBE single point of the host alone in the perfect supercell, with a search for lower electronic states, in our DFT code (288 atoms): 32 s on one H100."]}